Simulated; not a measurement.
{"series": "Thermal ALD from Ni(acac)2 and Al(CH3)3", "what_changes": "the film or its face", "about": "These values are gathered from the members' own records, and the series may have further members that aren't given here. A pair of members is compared in the methods that have both. The methods disagree on it if two put it in opposite orders, each by more than any stated margin, and it's otherwise too close to tell if one is within that margin. Signs are counted likewise. A percentage is null where the mean size is within the margin. Agreement between methods doesn't show that they're right.", "quantities": [{"quantity": "the lowest temperature at which one dose of the precursor by itself leaves a C atom a nm² in broken ligands, in K", "methods_and_checks": ["Our own mean-field simulations of thermal ALD on one face of the film, every 25 °C from 50 to 650 °C, with rate constants from plane-wave DFT: rev-vdW-DF2's structures and vibrations, and each functional's single points. Doses are 10 Pa of the precursor for 2 s and 100 Pa of each co-reactant for 10 s. optB88-vdW is close kin to rev-vdW-DF2, and RPBE has no dispersion, which can give a molecule a false barrier to landing. The model has only the film's own surface and buries free carbon only where a quantity says so, so it can miss the decomposition that ends a real window. It assumes that by-products never return, so that an uphill cycle can run, that a dose of Si or B limits itself, and that just one layer of a compound film can react in a cycle, and mixes freely. It also assumes that H and a co-reactant's own species don't crowd the precursor's, though in DFT's layers they do. Many windows rest on that, so a note gives rev-vdW-DF2's value with shared crowding where it differs. Each cycle has its own list of steps, whose choice can change a carbon-bearing precursor's growth hundreds of times, and decide whether there is any. A full layer can jam, since a step's products need their whole size in it, which can give a false lack of growth. Growth can be very sensitive to those sizes: making one residue 7% smaller cut one cycle's a hundredfold, and giving fragments that differ only in H their own sizes, in place of one, moved some onsets by over 200 K, in several functionals alike. Growth counts as the film's where it's near its composition, the precursor doesn't go on depositing with its residues, and no one foreign solid stays favoured, with over one atom a nm² of its foreign elements on the face, through all the doses (in unlimited growth, the precursor's) of the last cycle, or of most of the last ones where they swing. One usually is after some dose, so a real film may be impure. Growth doesn't count as self-limited where a longer dose of the precursor, or of a co-reactant with Al or Zn, was found to raise the deposit steeply, to several layers. All four functionals put every checked deposition from a halide, a carbonyl or RuO4 too far uphill, by about half of its enthalpy's mean size, so a lack of growth, or etching, may be false even where they agree. This model missed our pass mark against published processes (70% of each outcome right, and temperatures within 50 K, better than guessing their median and 75% in order). So did an earlier version, whose cases guided its changes. It ran at its own doses, on flat faces, and is fitted to no case, but wasn't built blind to any. Growth counted, self-limited or not, at any temperature that the paper tried, unless one foreign solid stayed favoured. The figures are rev-vdW-DF2's. Its new cases are too few for a pass. Of 6 processes that grew the metal, it grew it in 3, but all of those are just old cases with one more dose. In 6 that grew an oxide or a nitride, it grew no metal, but nothing else either. For 7 precursors, its temperatures of decomposition were a mean 219 K from the published ones (42% of the absolute temperature; +162 K with its sign), or 120 K (23%; +40 K) if their carbon can become graphite, against 85 K for guessing their median. Many of the published ones are only upper bounds, and one is disputed. On the old cases, which are no test of the changes, it grew the metal in 19 of the 24 that did (RPBE in 4, and rev-vdW-DF2 in 2 if every adsorbate crowds every other), and wrongly in 3 of the 11 that didn't. It was off by 78 K (16%; +58 K) in 18 lowest reported temperatures of growth, against 47 K for guessing, and by 267 K (50%; +255 K) in 8 of decomposition, or 126 K (24%; +37 K) with graphite, against 86 K. Temperatures outside 50 to 650 °C count as those ends, and without graphite 9 of the 15 precursors didn't decompose below 650 °C. Most of the processes that grew the metal burn the ligands of Ru, Rh or Ir, and none confirms the model's growth from a chloride, or of a silicide or an aluminide. The model also missed our pass mark on published processes for Co, Cu, Ni, Pt, W and four nitrides, with no silicide or aluminide among them. They were listed beforehand, but the model was then changed after runs on closely related cycles, and a few weren't calculated. In rev-vdW-DF2 it grew the metal in 13 of 15 that did (7 if every adsorbate crowds every other, and 4 in RPBE), though two of those were only a Cu precursor's own decomposition. The count stayed at 13 until more of nitrogen's steps were added, which made it 14, but that came after these results had been seen, so the gain is no test. It grew the metal in just 2 of 12 more that had been set aside as poorer tests. It grew a conducting nitride in 2 of 10 that did, and only from 450 °C. Of 28 that gave an oxide, another nitride or nothing, it wrongly grew the conductor in 11 (4 with that crowding), and nothing in 14. With O₂ or O₃ as the only co-reactant, all 12 processes of Co, Cu, Ni and W really gave oxides, but it gave the metal in 7. It was off by a mean 122 K (23% of the absolute temperature; +89 K with its sign) in 11 lowest reported temperatures of growth, most of all on the nitrides, against 79 K for guessing their median. In 11 temperatures of decomposition, many only bounds and none on Cu or Ni, it was off by 264 K (51%; +264 K), or 135 K (26%; +84 K) with graphite, against 66 K. Those figures count as 650 °C the 2 that didn't grow below that, and the 7 that didn't decompose (1 with graphite)."], "members": [{"member": "Ni(111)", "note": "None up to 923 K in RPBE. Perhaps lower in rev-vdW-DF2, r²SCAN+rVV10 and optB88-vdW. With no Hubbard U, rev-vdW-DF2 forms NiO from its elements with a static energy of -1.50 eV, 40% less in size than r²SCAN+rVV10's -2.51, so it may miss an oxide. The precursor's carbon has no sink in the model's main runs, so any that stays shuts the face, and limits the growth by assumption. A lack of deposition by the precursor alone, or a window's upper end, is therefore no sign that it's stable. In the other limit, if its carbon can also become graphite with no barrier, which may be too easy, the precursor alone first goes on depositing at 225 °C in rev-vdW-DF2. Only bare C atoms and chains become graphite, so any other fragments can jam the face, and delay that by over 100 K.", "rev-vdW-DF2": 323.0, "r²SCAN+rVV10": 323.0, "optB88-vdW": 323.0}, {"member": "NiAl(100)", "note": "Perhaps lower in rev-vdW-DF2, r²SCAN+rVV10, optB88-vdW and RPBE. As the precursor lands, a ligand already lets go of much of its hold on the metal, so its binding includes that, and its first barriers aren't those of the whole molecule. Whether a search finds such a form is partly chance, and can make similar precursors' binding differ by over 2 eV. The precursor's carbon has no sink in the model's main runs, so any that stays shuts the face, and limits the growth by assumption. A lack of deposition by the precursor alone, or a window's upper end, is therefore no sign that it's stable. In the other limit, if its carbon can also become graphite with no barrier, which may be too easy, the precursor alone still stops up to 650 °C in rev-vdW-DF2. Other residues, or fragments that don't reach bare C, can still shut the face, so that is no sign of stability either. In r²SCAN+rVV10 the equations couldn't be integrated at some temperatures up to 400 °C, which count as giving no growth. Near or below the simulated amounts of O*, DFT's layers rebuild the face or react, so their saturation is unsure, and a real face may go on reacting.", "rev-vdW-DF2": 323.0, "r²SCAN+rVV10": 323.0, "optB88-vdW": 323.0, "RPBE": 323.0}, {"member": "NiAl(110)", "note": "None up to 923 K in RPBE. Perhaps lower in rev-vdW-DF2, r²SCAN+rVV10 and optB88-vdW. The precursor's carbon has no sink in the model's main runs, so any that stays shuts the face, and limits the growth by assumption. A lack of deposition by the precursor alone, or a window's upper end, is therefore no sign that it's stable. In the other limit, if its carbon can also become graphite with no barrier, which may be too easy, the precursor alone still stops up to 650 °C in rev-vdW-DF2. Other residues, or fragments that don't reach bare C, can still shut the face, so that is no sign of stability either.", "rev-vdW-DF2": 323.0, "r²SCAN+rVV10": 323.0, "optB88-vdW": 323.0}, {"member": "Ni₂Al₃(10-11)", "note": "Perhaps lower in rev-vdW-DF2, r²SCAN+rVV10, optB88-vdW and RPBE. As the precursor lands, a ligand already lets go of much of its hold on the metal, so its binding includes that, and its first barriers aren't those of the whole molecule. Whether a search finds such a form is partly chance, and can make similar precursors' binding differ by over 2 eV. The precursor's carbon has no sink in the model's main runs, so any that stays shuts the face, and limits the growth by assumption. A lack of deposition by the precursor alone, or a window's upper end, is therefore no sign that it's stable. In the other limit, if its carbon can also become graphite with no barrier, which may be too easy, the precursor alone still stops up to 650 °C in rev-vdW-DF2. Other residues, or fragments that don't reach bare C, can still shut the face, so that is no sign of stability either.", "rev-vdW-DF2": 323.0, "r²SCAN+rVV10": 323.0, "optB88-vdW": 323.0, "RPBE": 323.0}], "agreement": {"margin": 25.0, "all methods but RPBE": {"on_each_member's_sign": {"agree": 4, "disagree": 0}, "on_each_pair's_order": {"agree": 0, "disagree": 0, "too_close_to_tell": 6}}, "all methods": {"on_each_member's_sign": {"agree": 4, "disagree": 0}, "on_each_pair's_order": {"agree": 0, "disagree": 0, "too_close_to_tell": 6}}, "r²SCAN+rVV10 against rev-vdW-DF2": {"on_each_member's_sign": {"agree": 4, "disagree": 0}, "on_each_pair's_order": {"agree": 0, "disagree": 0, "too_close_to_tell": 6}, "mean_difference": 0.0, "mean_absolute_difference_as_percent_of_the_mean_size": 0.0, "mean_absolute_difference_in_changes_between_members_as_percent_of_their_mean_size": null}, "optB88-vdW against rev-vdW-DF2": {"on_each_member's_sign": {"agree": 4, "disagree": 0}, "on_each_pair's_order": {"agree": 0, "disagree": 0, "too_close_to_tell": 6}, "mean_difference": 0.0, "mean_absolute_difference_as_percent_of_the_mean_size": 0.0, "mean_absolute_difference_in_changes_between_members_as_percent_of_their_mean_size": null}, "RPBE against rev-vdW-DF2": {"on_each_member's_sign": {"agree": 2, "disagree": 0}, "on_each_pair's_order": {"agree": 0, "disagree": 0, "too_close_to_tell": 1}, "mean_difference": 0.0, "mean_absolute_difference_as_percent_of_the_mean_size": 0.0, "mean_absolute_difference_in_changes_between_members_as_percent_of_their_mean_size": null}}}, {"quantity": "the width of the film's window of self-limited growth up to 400 °C, in K (25 for each temperature in it)", "methods_and_checks": ["Our own mean-field simulations of thermal ALD on one face of the film, every 25 °C from 50 to 650 °C, with rate constants from plane-wave DFT: rev-vdW-DF2's structures and vibrations, and each functional's single points. Doses are 10 Pa of the precursor for 2 s and 100 Pa of each co-reactant for 10 s. optB88-vdW is close kin to rev-vdW-DF2, and RPBE has no dispersion, which can give a molecule a false barrier to landing. The model has only the film's own surface and buries free carbon only where a quantity says so, so it can miss the decomposition that ends a real window. It assumes that by-products never return, so that an uphill cycle can run, that a dose of Si or B limits itself, and that just one layer of a compound film can react in a cycle, and mixes freely. It also assumes that H and a co-reactant's own species don't crowd the precursor's, though in DFT's layers they do. Many windows rest on that, so a note gives rev-vdW-DF2's value with shared crowding where it differs. Each cycle has its own list of steps, whose choice can change a carbon-bearing precursor's growth hundreds of times, and decide whether there is any. A full layer can jam, since a step's products need their whole size in it, which can give a false lack of growth. Growth can be very sensitive to those sizes: making one residue 7% smaller cut one cycle's a hundredfold, and giving fragments that differ only in H their own sizes, in place of one, moved some onsets by over 200 K, in several functionals alike. Growth counts as the film's where it's near its composition, the precursor doesn't go on depositing with its residues, and no one foreign solid stays favoured, with over one atom a nm² of its foreign elements on the face, through all the doses (in unlimited growth, the precursor's) of the last cycle, or of most of the last ones where they swing. One usually is after some dose, so a real film may be impure. Growth doesn't count as self-limited where a longer dose of the precursor, or of a co-reactant with Al or Zn, was found to raise the deposit steeply, to several layers. All four functionals put every checked deposition from a halide, a carbonyl or RuO4 too far uphill, by about half of its enthalpy's mean size, so a lack of growth, or etching, may be false even where they agree. This model missed our pass mark against published processes (70% of each outcome right, and temperatures within 50 K, better than guessing their median and 75% in order). So did an earlier version, whose cases guided its changes. It ran at its own doses, on flat faces, and is fitted to no case, but wasn't built blind to any. Growth counted, self-limited or not, at any temperature that the paper tried, unless one foreign solid stayed favoured. The figures are rev-vdW-DF2's. Its new cases are too few for a pass. Of 6 processes that grew the metal, it grew it in 3, but all of those are just old cases with one more dose. In 6 that grew an oxide or a nitride, it grew no metal, but nothing else either. For 7 precursors, its temperatures of decomposition were a mean 219 K from the published ones (42% of the absolute temperature; +162 K with its sign), or 120 K (23%; +40 K) if their carbon can become graphite, against 85 K for guessing their median. Many of the published ones are only upper bounds, and one is disputed. On the old cases, which are no test of the changes, it grew the metal in 19 of the 24 that did (RPBE in 4, and rev-vdW-DF2 in 2 if every adsorbate crowds every other), and wrongly in 3 of the 11 that didn't. It was off by 78 K (16%; +58 K) in 18 lowest reported temperatures of growth, against 47 K for guessing, and by 267 K (50%; +255 K) in 8 of decomposition, or 126 K (24%; +37 K) with graphite, against 86 K. Temperatures outside 50 to 650 °C count as those ends, and without graphite 9 of the 15 precursors didn't decompose below 650 °C. Most of the processes that grew the metal burn the ligands of Ru, Rh or Ir, and none confirms the model's growth from a chloride, or of a silicide or an aluminide. The model also missed our pass mark on published processes for Co, Cu, Ni, Pt, W and four nitrides, with no silicide or aluminide among them. They were listed beforehand, but the model was then changed after runs on closely related cycles, and a few weren't calculated. In rev-vdW-DF2 it grew the metal in 13 of 15 that did (7 if every adsorbate crowds every other, and 4 in RPBE), though two of those were only a Cu precursor's own decomposition. The count stayed at 13 until more of nitrogen's steps were added, which made it 14, but that came after these results had been seen, so the gain is no test. It grew the metal in just 2 of 12 more that had been set aside as poorer tests. It grew a conducting nitride in 2 of 10 that did, and only from 450 °C. Of 28 that gave an oxide, another nitride or nothing, it wrongly grew the conductor in 11 (4 with that crowding), and nothing in 14. With O₂ or O₃ as the only co-reactant, all 12 processes of Co, Cu, Ni and W really gave oxides, but it gave the metal in 7. It was off by a mean 122 K (23% of the absolute temperature; +89 K with its sign) in 11 lowest reported temperatures of growth, most of all on the nitrides, against 79 K for guessing their median. In 11 temperatures of decomposition, many only bounds and none on Cu or Ni, it was off by 264 K (51%; +264 K), or 135 K (26%; +84 K) with graphite, against 66 K. Those figures count as 650 °C the 2 that didn't grow below that, and the 7 that didn't decompose (1 with graphite)."], "members": [{"member": "Ni(111)", "note": "With no Hubbard U, rev-vdW-DF2 forms NiO from its elements with a static energy of -1.50 eV, 40% less in size than r²SCAN+rVV10's -2.51, so it may miss an oxide. The precursor's carbon has no sink in the model's main runs, so any that stays shuts the face, and limits the growth by assumption. A lack of deposition by the precursor alone, or a window's upper end, is therefore no sign that it's stable. In the other limit, if its carbon can also become graphite with no barrier, which may be too easy, the precursor alone first goes on depositing at 225 °C in rev-vdW-DF2. Only bare C atoms and chains become graphite, so any other fragments can jam the face, and delay that by over 100 K.", "rev-vdW-DF2": 0.0, "r²SCAN+rVV10": 0.0, "optB88-vdW": 0.0, "RPBE": 0.0}, {"member": "NiAl(100)", "note": "As the precursor lands, a ligand already lets go of much of its hold on the metal, so its binding includes that, and its first barriers aren't those of the whole molecule. Whether a search finds such a form is partly chance, and can make similar precursors' binding differ by over 2 eV. The precursor's carbon has no sink in the model's main runs, so any that stays shuts the face, and limits the growth by assumption. A lack of deposition by the precursor alone, or a window's upper end, is therefore no sign that it's stable. In the other limit, if its carbon can also become graphite with no barrier, which may be too easy, the precursor alone still stops up to 650 °C in rev-vdW-DF2. Other residues, or fragments that don't reach bare C, can still shut the face, so that is no sign of stability either. In r²SCAN+rVV10 the equations couldn't be integrated at some temperatures up to 400 °C, which count as giving no growth. Near or below the simulated amounts of O*, DFT's layers rebuild the face or react, so their saturation is unsure, and a real face may go on reacting.", "rev-vdW-DF2": 0.0, "r²SCAN+rVV10": 0.0, "optB88-vdW": 0.0, "RPBE": 0.0}, {"member": "NiAl(110)", "note": "The precursor's carbon has no sink in the model's main runs, so any that stays shuts the face, and limits the growth by assumption. A lack of deposition by the precursor alone, or a window's upper end, is therefore no sign that it's stable. In the other limit, if its carbon can also become graphite with no barrier, which may be too easy, the precursor alone still stops up to 650 °C in rev-vdW-DF2. Other residues, or fragments that don't reach bare C, can still shut the face, so that is no sign of stability either. At 150 °C in rev-vdW-DF2 the cycles don't settle, but swing, and their mean is given. Such swings need the model's uniform layer, and may not be real.", "rev-vdW-DF2": 0.0, "r²SCAN+rVV10": 0.0, "optB88-vdW": 0.0, "RPBE": 0.0}, {"member": "Ni₂Al₃(10-11)", "note": "As the precursor lands, a ligand already lets go of much of its hold on the metal, so its binding includes that, and its first barriers aren't those of the whole molecule. Whether a search finds such a form is partly chance, and can make similar precursors' binding differ by over 2 eV. The precursor's carbon has no sink in the model's main runs, so any that stays shuts the face, and limits the growth by assumption. A lack of deposition by the precursor alone, or a window's upper end, is therefore no sign that it's stable. In the other limit, if its carbon can also become graphite with no barrier, which may be too easy, the precursor alone still stops up to 650 °C in rev-vdW-DF2. Other residues, or fragments that don't reach bare C, can still shut the face, so that is no sign of stability either.", "rev-vdW-DF2": 0.0, "r²SCAN+rVV10": 0.0, "optB88-vdW": 0.0, "RPBE": 0.0}], "agreement": {"margin": 25.0, "all methods but RPBE": {"on_each_member's_sign": {"agree": 0, "disagree": 0, "too_close_to_tell": 4}, "on_each_pair's_order": {"agree": 0, "disagree": 0, "too_close_to_tell": 6}}, "all methods": {"on_each_member's_sign": {"agree": 0, "disagree": 0, "too_close_to_tell": 4}, "on_each_pair's_order": {"agree": 0, "disagree": 0, "too_close_to_tell": 6}}, "r²SCAN+rVV10 against rev-vdW-DF2": {"on_each_member's_sign": {"agree": 0, "disagree": 0, "too_close_to_tell": 4}, "on_each_pair's_order": {"agree": 0, "disagree": 0, "too_close_to_tell": 6}, "mean_difference": 0.0, "mean_absolute_difference_as_percent_of_the_mean_size": null, "mean_absolute_difference_in_changes_between_members_as_percent_of_their_mean_size": null}, "optB88-vdW against rev-vdW-DF2": {"on_each_member's_sign": {"agree": 0, "disagree": 0, "too_close_to_tell": 4}, "on_each_pair's_order": {"agree": 0, "disagree": 0, "too_close_to_tell": 6}, "mean_difference": 0.0, "mean_absolute_difference_as_percent_of_the_mean_size": null, "mean_absolute_difference_in_changes_between_members_as_percent_of_their_mean_size": null}, "RPBE against rev-vdW-DF2": {"on_each_member's_sign": {"agree": 0, "disagree": 0, "too_close_to_tell": 4}, "on_each_pair's_order": {"agree": 0, "disagree": 0, "too_close_to_tell": 6}, "mean_difference": 0.0, "mean_absolute_difference_as_percent_of_the_mean_size": null, "mean_absolute_difference_in_changes_between_members_as_percent_of_their_mean_size": null}}}]}